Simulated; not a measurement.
{"formula": "GdSbO4", "space_group": "P2_1/c", "property": "refractive index and optical absorption", "method": {"name": "r²SCAN by independent particles, moved to HSE06's gap, without excitons, local fields, phonons or spin–orbit coupling", "program": "dft", "known_error": "We have no test on magnets, and in our tests on 54 other crystals with direct gaps over 1.2 eV, it missed the refractive index measured below the gap by 3% on average."}, "notes": ["In a magnet one shift for all transitions is crude, and those within an ion's own shell, which colour many such crystals, are missing. If p, d or f levels of Sb form a band edge, spin–orbit coupling mixes them, which can brighten a weak or forbidden transition, though not one that parity forbids, and can shrink the spread between polarisations. r²SCAN misplaces the f levels of Gd, so the transitions from or to them are unreliable.", "The remaining notes are on the crystal's structure and ground state.", "The gap in r²SCAN is typically 20 to 30% too narrow, by our tests.", "r²SCAN can choose the wrong magnetic order, or give one to a crystal that really has none."], "values": {"refractive_index_at_long_wavelengths": 1.97, "electronic_permittivity": 3.9, "refractive_index_at_589_nm": 2.01, "refractive_index_at_589_nm_by_polarisation": {"at 19° from a": 1.98, "at 28° from c": 2.02, "along b": 2.03}, "birefringence_at_long_wavelengths": 0.043, "birefringence_at_589_nm": 0.044, "abbe_number": 38, "onset_of_direct_absorption_at_1_per_μm_eV": 4.44, "onset_above_band_gap_eV": 0.18, "onset_of_direct_absorption_at_10_per_μm_eV": 5.32, "direct_absorption_at_589_nm_per_μm": 0, "efficiency_of_an_ideal_solar_cell_0.5_μm_thick_by_direct_absorption_percent": 0.0}, "structure": {"cell": {"a": 7.632, "b": 5.408, "c": 7.549, "beta": 99.39}, "sites": [["Gd", "4e", 0.1466, 0.2252, 0.3937], ["Sb", "4e", 0.3372, 0.7314, 0.1957], ["O", "4e", 0.117, 0.5236, 0.1743], ["O", "4e", 0.176, 0.0046, 0.1239], ["O", "4e", 0.3311, 0.6286, 0.9417], ["O", "4e", 0.4363, 0.0912, 0.8034]], "relaxed_in": "r²SCAN", "starting_structure": "a guess, made by putting other elements into another crystal's structure, and relaxing or resizing it with learned potentials"}, "ground_state": {"method": "r²SCAN", "program": "dft", "energy_above_hull_meV_per_atom": 0, "magnetic_order": "antiferromagnetic"}, "notes_on_the_results": {"notes": ["Every transition is moved up by 1.06 eV, which makes the least direct gap 4.31 eV, as in HSE06. The band gap in HSE06 is 4.26 eV, and without phonons nothing is absorbed between the two.", "The transition across r²SCAN's least direct gap, at Γ, is weak: its Kane energy 2|p|²/m is 0.34 eV, as a mean over polarisations. The first transition at that point whose mean Kane energy is 1 eV or more lies 0.50 eV higher.", "Some polarisation reaches 1 per μm at 4.35 eV, and at 4.55 eV all of them do, a spread of 0.20 eV. The first polarisation lies along b and the last at 10° from a, 90° apart.", "Up to 11 eV, the mean ε₂, smoothed by 0.1 eV, has peaks of 2.6 at 6.7 eV and 5.9 at 10.3 eV.", "The onsets share the error of HSE06's gap. In our tests on crystals other than halides to which it gave 4 to 6 eV, HSE06 missed 14 measured band gaps by 0.4 eV on average, nearly always too narrow, and 28 edges of absorption by as much, either way."]}, "run_times": {"this_property": ["HSE06 single point with band energies (24 atoms, 18 k-points, bands at 7 k-points, spin-polarised): 2.3 min on 16 vCPUs (Intel Xeon).", "r²SCAN single point with independent-particle optics (24 atoms, 120 k-points, 60-point k-mesh for the optics, 230 bands, k·p interpolation between the k-points, spin-polarised): 2.3 min on 16 vCPUs (Intel Xeon).", "r²SCAN single point with independent-particle optics (24 atoms, 120 k-points, 1 k-point for the optics, 85 empty bands, spin-polarised): 4.6 min on 16 vCPUs (Intel Xeon).", "Together these used 2.4 vCPU-hours."]}}